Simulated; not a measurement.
{"property": "how strain changes a point defect's energies", "host": "anatase TiO2", "formula": "TiO2", "defect": "F on a site of O paired with Y on a site of Ti", "symbol": "F_O–Y_Ti", "method": "Plane-wave PAW DFT, in a supercell of 162 sites with one k-point away from Γ, Gaussian smearing of 0.01 eV and no symmetry, at 0 K and without vibrations, dispersion or spin–orbit coupling. Each charge starts from its own lowest site, structure and spin, which a search of many sites, rebonded shapes and random moves had found in r²SCAN and HSE06, without strain and with an older build. HSE06 relaxed the atoms to 0.005 eV/Å without strain, and to 0.01 at each strain of the series. DD-r²SCAN and r²SCAN each moved the atoms again, without strain. Each method has its own lattice and elastic constants, and its cutoff's middle is 510 eV in HSE06, 570 eV in DD-r²SCAN and 570 eV in r²SCAN. DD-r²SCAN is a dielectric-dependent global hybrid on r²SCAN, whose 16.6% of exact exchange is the inverse of r²SCAN's optical permittivity. Each relaxed cell was searched for lower electronic states. A strained one starts from the unstrained structure and magnetic order, so another form may come lower under strain. Dipoles come from the stress less the perfect supercell's, averaged over the defect's own symmetry.", "known_error": "Against measurements, and as a share of their mean size, HSE06 missed the volumes of 12 dopants in Si, Ge, GaAs and diamond by 20% on average, the pressure shifts of 16 levels in Si, Ge, GaAs and InP by 19%, and the traceless dipoles of 6 defects in Si and diamond by 26%, with every clear sign right. Most of those levels' shifts are largely the band's own. No other host was checked, and so no oxide or nitride.", "definitions": "Strain and stress are positive in tension. The conventional cell's a lies along x and its b in the plane of x and y, and tensors are listed as xx, yy, zz, yz, xz and xy. The elastic dipole is minus the formation energy's slope in the strain, with the atoms' chemical potentials fixed. The relaxation volume is that energy's slope in the pressure, where 1 Å³ is 6.24 meV/GPa. It's the crystal's change of volume at a fixed number of sites. An atom's listed neighbours are only its nearest, and may leave out bonds that are over about a tenth longer. Under biaxial strain the crystal is a film on the named plane with a free face, and under uniaxial stress a bar along the named direction with free sides, both by linear elasticity. Slopes are for the printed orientation under each equivalent plane or direction. The series takes at each sign the one that lowers the energy most, as if the defect could turn. The values hold only for the printed form and its copies under the host's symmetry. Any form on an unlike site or along an unlike bond wasn't strained, though it can lie close in energy and have slopes of the other sign.", "notes": ["This host's static permittivity grows quickly under tension, and its inverse is extrapolated linearly, so charged states' values there are less sure.", "By the search it can also take the charge +1, at which it wasn't strained."], "host_crystal": {"space_group": "I4_1/amd", "a_b_c_Å": {"HSE06": [3.759, 3.759, 9.586], "DD-r²SCAN": [3.758, 3.758, 9.541], "r²SCAN": [3.777, 3.777, 9.581]}, "volume_per_atom_Å3": {"HSE06": 11.29, "DD-r²SCAN": 11.23, "r²SCAN": 11.39}, "bulk_modulus_GPa": {"HSE06": 201, "DD-r²SCAN": 204, "r²SCAN": 189}, "elastic_constants_in_HSE06_GPa": {"C11": 371, "C12": 164, "C13": 159, "C33": 227, "C44": 53, "C66": 67}, "band_gap_eV": {"HSE06": 3.71, "DD-r²SCAN": 4.0, "r²SCAN": 2.52}, "gap_under_pressure_meV_per_GPa": {"HSE06": -1.3, "DD-r²SCAN": -1.5, "r²SCAN": -3.4}}, "states": [{"charge": 0, "net_spin_μB": 0, "structure_in_HSE06": {"point_group_within_0.1_Å": "mm2", "in_words": "One Y has 5 O at 2.12 to 2.22 Å and 1 F at 2.23 Å, and lies on a site of Ti, which in the perfect crystal has 6 neighbours at a mean 1.94 Å. One F has 2 Ti at 2.15 to 2.17 Å and 1 Y at 2.23 Å, and lies 0.31 Å from a site of O, which in the perfect crystal has 3 neighbours at a mean 1.94 Å.", "nearest_atoms_Å": ["Y 0.00 0.00 1.12", "F 0.00 0.00 -1.11", "O 2.03 0.00 1.72", "O -2.03 0.00 1.72", "O 0.01 -2.06 0.56", "O 0.01 2.06 0.56", "Ti 0.00 -2.15 -1.33", "Ti 0.00 2.16 -1.33", "O 0.00 0.00 3.34"]}, "Bader_charges_and_volumes_in_HSE06": "Y +2.28 e and 11.8 Å³; F -0.81 e and 13.0 Å³; the perfect host's O -1.23 e and 13.6 Å³; the perfect host's Ti +2.45 e and 6.8 Å³", "elastic_dipole_eV": {"HSE06": [19.8, 26.6, 18.0, 0.0, 0.0, 0.0], "DD-r²SCAN": [20.0, 26.8, 18.1, 0.0, 0.0, 0.0], "r²SCAN": [19.0, 25.5, 16.9, 0.0, 0.0, 0.0]}, "relaxation_volume_Å3": {"HSE06": 16.0, "DD-r²SCAN": 15.8, "r²SCAN": 15.8}, "slopes_of_the_formation_energy": {"meV_per_%_of_biaxial_strain": {"(0 0 1)": {"HSE06": -212, "DD-r²SCAN": -215, "r²SCAN": -198}}, "meV_per_%_of_strain_under_uniaxial_stress": {"[1 0 0]": {"HSE06": -43, "DD-r²SCAN": -45, "r²SCAN": -42}, "[0 1 0]": {"HSE06": -125, "DD-r²SCAN": -127, "r²SCAN": -119}}}}], "agreement_of_the_methods": "Each of the defect's volumes and slopes has 3 methods. Of the 4 that aren't close to zero, they agree on every sign, and their range is a median 7% of the largest size.", "series_in_HSE06": {"hydrostatic_pressure": {"volume_change_%": [-1.5, 0.0, 1.5], "pressure_GPa": [3.09, 0.0, -2.93], "band_gap_eV": [3.703, 3.708, 3.711], "charge_0": {"change_in_formation_energy_meV": [300, 0, -300], "mean_distance_from_Y_to_its_5_nearest_O_Å": [2.134, 2.145, 2.157], "mean_distance_from_F_to_its_2_nearest_Ti_Å": [2.149, 2.163, 2.177]}}, "biaxial_strain_on_(0 0 1)": {"strain_%": [-2.0, -1.0, 0.0, 1.0, 2.0], "stress_GPa": [-6.25, -3.12, 0.0, 3.17, 6.36], "volume_change_per_unit_strain": 0.6, "band_gap_eV": [3.934, 3.819, 3.708, 3.61, 3.522], "charge_0": {"change_in_formation_energy_meV": [430, 214, 0, -211, -423], "mean_distance_from_Y_to_its_5_nearest_O_Å": [2.125, 2.135, 2.145, 2.157, 2.169], "mean_distance_from_F_to_its_2_nearest_Ti_Å": [2.098, 2.128, 2.163, 2.2, 2.241]}}, "uniaxial_stress_along_[1 0 0]_unless_another_is_named": {"strain_%": [-1.0, 0.0, 1.0], "stress_GPa": [-2.52, 0.0, 2.47], "volume_change_per_unit_strain": 0.24, "band_gap_eV": [3.755, 3.708, 3.671], "charge_0": {"direction": ["[1 0 0]", null, "[0 1 0]"], "change_in_formation_energy_meV": [48, 0, -123], "mean_distance_from_Y_to_its_5_nearest_O_Å": [2.144, 2.145, 2.153], "mean_distance_from_F_to_its_2_nearest_Ti_Å": [2.169, 2.163, 2.199]}}}, "run_times": ["HSE06 relaxation and search for lower states of the perfect supercell, in the DFT code (162 atoms): 39 s on one H200.", "HSE06 relaxation and search for lower states, in the DFT code (162 atoms): 39 s on one H100.", "HSE06 relaxations and searches for lower states under strain of the perfect supercell, in the DFT code, 3 runs (162 atoms): 61 to 113 s each on one H200.", "HSE06 relaxations and searches for lower states under strain of the perfect supercell, in the DFT code (162 atoms): 71 s on one H100.", "HSE06 relaxations and searches for lower states under strain, in the DFT code (162 atoms): 255 s on one H100.", "DD-r²SCAN relaxation and search for lower states of the perfect supercell, in the DFT code (162 atoms): 51 s on one H200.", "DD-r²SCAN relaxation and search for lower states, in the DFT code (162 atoms): 52 s on one H100.", "r²SCAN relaxation and search for lower states of the perfect supercell, in the DFT code (162 atoms): 199 s on 8 vCPUs (AMD EPYC).", "r²SCAN relaxation and search for lower states, in the DFT code (162 atoms): 308 s on 8 vCPUs (Intel Xeon)."]}